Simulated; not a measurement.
{"series": "Core-level shifts of the host's atoms around a guest on a site of O in bixbyite Sc₂O₃", "what_changes": "the guest and the charge, and with them at times the shape or the kind of site", "about": "These values are gathered from the members' own records, and the series may have further members that aren't given here. A pair of members is compared in the methods that have both. The methods disagree on it if two put it in opposite orders, each by more than any stated margin, and it's otherwise too close to tell if one is within that margin. Signs are counted likewise. A percentage is null where the mean size is within the margin. Agreement between methods doesn't show that they're right.", "quantities": [{"quantity": "the Sc 2p shift of the defect's own Sc, or else of the one whose bonds it changes most, or if our count of bonds finds none, of the one within 5.5 Å that has the largest initial-state shift, against its own site in the perfect crystal (or, if it's on none, the mean of the sites), in eV", "methods_and_checks": ["Each is a ΔSCF shift in VASP, with a whole core hole, on r²SCAN's structure in a cell of 160 sites, and is positive for a higher binding energy. A small v is a vacancy. This method missed its lab check: r²SCAN's shifts of hosts' atoms were a mean 56% off those measured for the same bonds at surfaces, at interfaces and in films, mostly too large at charged defects and too small at neutral ones, and its shifts of guests were 89% off. That of Si–H in silicon had the wrong sign, and no metal's line was checked."], "members": [{"member": "F_O(+1)", "note": "The Sc is on or near a site of its own, 2.3 Å from the nearest part of the defect, and has 5 O at 2.03 to 2.14 Å and 1 F at 2.25 Å.", "r²SCAN": 0.47, "HSE06": 0.51, "PBEsol": 0.44}, {"member": "F_O(-1)", "note": "The Sc is on or near a site of its own, 2.6 Å from the nearest part of the defect, and has 5 O at 2.04 to 2.26 Å and 1 F at 2.60 Å.", "r²SCAN": -2.37, "HSE06": -2.94, "PBEsol": -2.02}, {"member": "N_O(-1)", "note": "The Sc is on or near a site of its own, 2.1 Å from the nearest part of the defect, and has 1 N at 2.07 Å and 5 O at 2.10 to 2.20 Å.", "r²SCAN": -1.01, "HSE06": -1.1, "PBEsol": -0.94}], "agreement": {"margin": 0.1, "all methods": {"on_each_member's_sign": {"agree": 3, "disagree": 0}, "on_each_pair's_order": {"agree": 3, "disagree": 0}}, "HSE06 against r²SCAN": {"on_each_member's_sign": {"agree": 3, "disagree": 0}, "on_each_pair's_order": {"agree": 3, "disagree": 0}, "mean_difference": -0.207, "mean_absolute_difference_as_percent_of_the_mean_size": 18.2, "mean_absolute_difference_in_changes_between_members_as_percent_of_their_mean_size": 21.5}, "PBEsol against r²SCAN": {"on_each_member's_sign": {"agree": 3, "disagree": 0}, "on_each_pair's_order": {"agree": 3, "disagree": 0}, "mean_difference": 0.13, "mean_absolute_difference_as_percent_of_the_mean_size": 11.7, "mean_absolute_difference_in_changes_between_members_as_percent_of_their_mean_size": 13.4}}}, {"quantity": "the O 1s shift of any O that is bonded to H, or else of the defect's own O, or else of the one whose bonds it changes most, or if our count of bonds finds none, of the one within 5.5 Å that has the largest initial-state shift, against its own site in the perfect crystal (or, if it's on none, the mean of the sites), in eV", "methods_and_checks": ["Each is a ΔSCF shift in VASP, with a whole core hole, on r²SCAN's structure in a cell of 160 sites, and is positive for a higher binding energy. A small v is a vacancy. This method missed its lab check: r²SCAN's shifts of hosts' atoms were a mean 56% off those measured for the same bonds at surfaces, at interfaces and in films, mostly too large at charged defects and too small at neutral ones, and its shifts of guests were 89% off. That of Si–H in silicon had the wrong sign, and no metal's line was checked."], "members": [{"member": "F_O(+1)", "note": "The O is on or near a site of its own, 4.2 Å from the nearest part of the defect, and has 4 Sc at 2.02 to 2.18 Å. It was chosen for its initial-state shift.", "r²SCAN": 0.43, "HSE06": 0.44, "PBEsol": 0.42}, {"member": "F_O(-1)", "note": "The O is on or near a site of its own, 4.3 Å from the nearest part of the defect, and has 4 Sc at 2.02 to 2.10 Å. It was chosen for its initial-state shift.", "r²SCAN": -0.41, "HSE06": -0.48, "PBEsol": -0.32}, {"member": "N_O(-1)", "note": "The O is on or near a site of its own, 2.8 Å from the nearest part of the defect, and has 4 Sc at 2.06 to 2.17 Å. It was chosen for its initial-state shift.", "r²SCAN": -0.34, "HSE06": -0.37, "PBEsol": -0.32}], "agreement": {"margin": 0.1, "all methods": {"on_each_member's_sign": {"agree": 3, "disagree": 0}, "on_each_pair's_order": {"agree": 2, "disagree": 0, "too_close_to_tell": 1}}, "HSE06 against r²SCAN": {"on_each_member's_sign": {"agree": 3, "disagree": 0}, "on_each_pair's_order": {"agree": 2, "disagree": 0, "too_close_to_tell": 1}, "mean_difference": -0.03, "mean_absolute_difference_as_percent_of_the_mean_size": 9.3, "mean_absolute_difference_in_changes_between_members_as_percent_of_their_mean_size": 9.5}, "PBEsol against r²SCAN": {"on_each_member's_sign": {"agree": 3, "disagree": 0}, "on_each_pair's_order": {"agree": 2, "disagree": 0, "too_close_to_tell": 1}, "mean_difference": 0.0333, "mean_absolute_difference_as_percent_of_the_mean_size": 10.2, "mean_absolute_difference_in_changes_between_members_as_percent_of_their_mean_size": 11.9}}}]}